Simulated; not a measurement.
{"series": "Wet etching by HF₂⁻ with NH₄⁺, with 3 further water molecules: Si(OH)₃ bound to a glass's dopant through O", "what_changes": "the group that leaves", "about": "These values are gathered from the members' own records, and the series may have further members that aren't given here. A pair of members is compared in the methods that have both. The methods disagree on it if two put it in opposite orders, each by more than any stated margin, and it's otherwise too close to tell if one is within that margin. Signs are counted likewise. A percentage is null where the mean size is within the margin. Agreement between methods doesn't show that they're right.", "quantities": [{"quantity": "the free-energy barrier at 25 °C, in kJ/mol, as the largest rise from the separate reactants, their complex or an intermediate", "methods_and_checks": ["Each cluster is a free molecule, whose name gives the bond that breaks after a dash, or as atoms 1 and 2 of its SMILES, and one step's rate isn't a film's etch rate. The functionals' values are def2-TZVPD single points by PySCF 2.15.1, in SMD water unless another continuum is named, on B3LYP-D4's structures, which a learned potential proposed, and with B3LYP-D4's vibrations. Any CCSD(T) is Psi4 1.11's DLPNO, with MP2's correction to the basis limit and ωB97M-V's solvation. The separate reactants are the cluster alone, and the etchant with its waters, each at 1 mol/L but for water, which is pure. Every method's barrier is along the path whose top is the lowest found by ωB97M-V, though it may start from a minimum beside that path, and every method's highest free energy is on that same path, which needn't be the lowest by the other methods. These calculations missed their check against measurements. ωB97M-V's barriers are 13 kJ/mol (17%) off on average for molecules in water, and order 49 of 53 clearly different pairs rightly, but its differences are about as far off as the measured ones are large. Against films' etch rates it's 27 kJ/mol (30%) off for Si, Ge and their compounds, and 44 (54%) too low for metals' oxides. It orders only 24 of 35 clear pairs of films rightly, and wrongly makes nitride faster than silica in dilute HF, and Ge slower than Si in H₂O₂.", "The etchant's parts start together, and the cost of bringing them together from a dilute bath is left out."], "members": [{"member": "Si(OH)₃–OSi(OH)₃", "note": "Associative. Its zero leaves out the coming together of HF₂⁻ and NH₄⁺ from a dilute bath, whose free energy is +11 kJ/mol by ωB97M-V at 1 mol/L, from three waters round each.", "ωB97M-V": 36.7, "PBE0-D3(BJ)": 47.6, "r²SCAN-D4": 45.0, "LC-ωPBE-D3(BJ)": 43.4, "ωB97M-V in C-PCM": 39.7}, {"member": "Si(OH)₃–OB(OH)₂", "note": "Associative. Its zero leaves out the coming together of HF₂⁻ and NH₄⁺ from a dilute bath, whose free energy is +11 kJ/mol by ωB97M-V at 1 mol/L, from three waters round each.", "ωB97M-V": 37.7, "PBE0-D3(BJ)": 40.3, "r²SCAN-D4": 37.9, "LC-ωPBE-D3(BJ)": 43.6, "ωB97M-V in C-PCM": 39.9}, {"member": "Si(OH)₃–OB(OH)₃⁻", "note": "Associative. Its zero leaves out the coming together of HF₂⁻ and NH₄⁺ from a dilute bath, whose free energy is +11 kJ/mol by ωB97M-V at 1 mol/L, from three waters round each.", "ωB97M-V": 46.5, "PBE0-D3(BJ)": 49.4, "r²SCAN-D4": 47.0, "LC-ωPBE-D3(BJ)": 49.9, "ωB97M-V in C-PCM": 42.0}, {"member": "Si(OH)₃–OPO(OH)₂", "note": "Associative. Its zero leaves out the coming together of HF₂⁻ and NH₄⁺ from a dilute bath, whose free energy is +11 kJ/mol by ωB97M-V at 1 mol/L, from three waters round each.", "ωB97M-V": 33.4, "PBE0-D3(BJ)": 39.0, "r²SCAN-D4": 32.7, "LC-ωPBE-D3(BJ)": 35.9, "ωB97M-V in C-PCM": 35.3}, {"member": "Si(OH)₃–OAs(OH)₂", "note": "Associative. Its zero leaves out the coming together of HF₂⁻ and NH₄⁺ from a dilute bath, whose free energy is +11 kJ/mol by ωB97M-V at 1 mol/L, from three waters round each.", "ωB97M-V": 45.4, "PBE0-D3(BJ)": 42.3, "r²SCAN-D4": 30.8, "LC-ωPBE-D3(BJ)": 45.5, "ωB97M-V in C-PCM": 45.1}, {"member": "Si(OH)₃–OGe(OH)₃", "note": "Associative. Its zero leaves out the coming together of HF₂⁻ and NH₄⁺ from a dilute bath, whose free energy is +11 kJ/mol by ωB97M-V at 1 mol/L, from three waters round each.", "ωB97M-V": 43.1, "PBE0-D3(BJ)": 48.1, "r²SCAN-D4": 46.4, "LC-ωPBE-D3(BJ)": 47.4, "ωB97M-V in C-PCM": 42.4}], "agreement": {"margin": 4.0, "all methods": {"on_each_member's_sign": {"agree": 6, "disagree": 0}, "on_each_pair's_order": {"agree": 2, "disagree": 2, "too_close_to_tell": 11}}, "PBE0-D3(BJ) against ωB97M-V": {"on_each_member's_sign": {"agree": 6, "disagree": 0}, "on_each_pair's_order": {"agree": 4, "disagree": 1, "too_close_to_tell": 10}, "mean_difference": 3.98, "mean_absolute_difference_as_percent_of_the_mean_size": 12.4, "mean_absolute_difference_in_changes_between_members_as_percent_of_their_mean_size": 83.6}, "r²SCAN-D4 against ωB97M-V": {"on_each_member's_sign": {"agree": 6, "disagree": 0}, "on_each_pair's_order": {"agree": 5, "disagree": 2, "too_close_to_tell": 8}, "mean_difference": -0.5, "mean_absolute_difference_as_percent_of_the_mean_size": 11.4, "mean_absolute_difference_in_changes_between_members_as_percent_of_their_mean_size": 130.7}, "LC-ωPBE-D3(BJ) against ωB97M-V": {"on_each_member's_sign": {"agree": 6, "disagree": 0}, "on_each_pair's_order": {"agree": 6, "disagree": 0, "too_close_to_tell": 9}, "mean_difference": 3.82, "mean_absolute_difference_as_percent_of_the_mean_size": 9.4, "mean_absolute_difference_in_changes_between_members_as_percent_of_their_mean_size": 45.5}, "ωB97M-V in C-PCM against ωB97M-V": {"on_each_member's_sign": {"agree": 6, "disagree": 0}, "on_each_pair's_order": {"agree": 6, "disagree": 0, "too_close_to_tell": 9}, "mean_difference": 0.267, "mean_absolute_difference_as_percent_of_the_mean_size": 5.2, "mean_absolute_difference_in_changes_between_members_as_percent_of_their_mean_size": 49.9}}}, {"quantity": "the path's highest free energy above the separate reactants at 25 °C, in kJ/mol", "methods_and_checks": ["Each cluster is a free molecule, whose name gives the bond that breaks after a dash, or as atoms 1 and 2 of its SMILES, and one step's rate isn't a film's etch rate. The functionals' values are def2-TZVPD single points by PySCF 2.15.1, in SMD water unless another continuum is named, on B3LYP-D4's structures, which a learned potential proposed, and with B3LYP-D4's vibrations. Any CCSD(T) is Psi4 1.11's DLPNO, with MP2's correction to the basis limit and ωB97M-V's solvation. The separate reactants are the cluster alone, and the etchant with its waters, each at 1 mol/L but for water, which is pure. Every method's barrier is along the path whose top is the lowest found by ωB97M-V, though it may start from a minimum beside that path, and every method's highest free energy is on that same path, which needn't be the lowest by the other methods. These calculations missed their check against measurements. ωB97M-V's barriers are 13 kJ/mol (17%) off on average for molecules in water, and order 49 of 53 clearly different pairs rightly, but its differences are about as far off as the measured ones are large. Against films' etch rates it's 27 kJ/mol (30%) off for Si, Ge and their compounds, and 44 (54%) too low for metals' oxides. It orders only 24 of 35 clear pairs of films rightly, and wrongly makes nitride faster than silica in dilute HF, and Ge slower than Si in H₂O₂.", "The etchant's parts start together, and the cost of bringing them together from a dilute bath is left out."], "members": [{"member": "Si(OH)₃–OSi(OH)₃", "ωB97M-V": 35.3, "PBE0-D3(BJ)": 38.2, "r²SCAN-D4": 33.2, "LC-ωPBE-D3(BJ)": 43.4, "ωB97M-V in C-PCM": 36.1}, {"member": "Si(OH)₃–OB(OH)₂", "ωB97M-V": 37.7, "PBE0-D3(BJ)": 40.3, "r²SCAN-D4": 35.4, "LC-ωPBE-D3(BJ)": 43.6, "ωB97M-V in C-PCM": 39.9}, {"member": "Si(OH)₃–OB(OH)₃⁻", "ωB97M-V": 46.5, "PBE0-D3(BJ)": 44.8, "r²SCAN-D4": 35.2, "LC-ωPBE-D3(BJ)": 49.9, "ωB97M-V in C-PCM": 34.3}, {"member": "Si(OH)₃–OPO(OH)₂", "ωB97M-V": 12.5, "PBE0-D3(BJ)": 3.4, "r²SCAN-D4": -3.3, "LC-ωPBE-D3(BJ)": 11.0, "ωB97M-V in C-PCM": 15.1}, {"member": "Si(OH)₃–OAs(OH)₂", "ωB97M-V": 45.4, "PBE0-D3(BJ)": 42.3, "r²SCAN-D4": 30.8, "LC-ωPBE-D3(BJ)": 45.5, "ωB97M-V in C-PCM": 45.1}, {"member": "Si(OH)₃–OGe(OH)₃", "ωB97M-V": 42.4, "PBE0-D3(BJ)": 42.6, "r²SCAN-D4": 36.5, "LC-ωPBE-D3(BJ)": 47.4, "ωB97M-V in C-PCM": 42.4}], "agreement": {"margin": 4.0, "all methods": {"on_each_member's_sign": {"agree": 5, "disagree": 0, "too_close_to_tell": 1}, "on_each_pair's_order": {"agree": 5, "disagree": 4, "too_close_to_tell": 6}}, "PBE0-D3(BJ) against ωB97M-V": {"on_each_member's_sign": {"agree": 5, "disagree": 0, "too_close_to_tell": 1}, "on_each_pair's_order": {"agree": 9, "disagree": 0, "too_close_to_tell": 6}, "mean_difference": -1.37, "mean_absolute_difference_as_percent_of_the_mean_size": 8.9, "mean_absolute_difference_in_changes_between_members_as_percent_of_their_mean_size": 38.5}, "r²SCAN-D4 against ωB97M-V": {"on_each_member's_sign": {"agree": 5, "disagree": 0, "too_close_to_tell": 1}, "on_each_pair's_order": {"agree": 5, "disagree": 1, "too_close_to_tell": 9}, "mean_difference": -8.67, "mean_absolute_difference_as_percent_of_the_mean_size": 23.7, "mean_absolute_difference_in_changes_between_members_as_percent_of_their_mean_size": 54.0}, "LC-ωPBE-D3(BJ) against ωB97M-V": {"on_each_member's_sign": {"agree": 6, "disagree": 0}, "on_each_pair's_order": {"agree": 7, "disagree": 0, "too_close_to_tell": 8}, "mean_difference": 3.5, "mean_absolute_difference_as_percent_of_the_mean_size": 10.9, "mean_absolute_difference_in_changes_between_members_as_percent_of_their_mean_size": 32.7}, "ωB97M-V in C-PCM against ωB97M-V": {"on_each_member's_sign": {"agree": 6, "disagree": 0}, "on_each_pair's_order": {"agree": 8, "disagree": 2, "too_close_to_tell": 5}, "mean_difference": -1.15, "mean_absolute_difference_as_percent_of_the_mean_size": 8.2, "mean_absolute_difference_in_changes_between_members_as_percent_of_their_mean_size": 40.1}}}]}